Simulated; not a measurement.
{"formula": "Cs2AgCmI6", "space_group": "Fm-3m", "property": "effective masses", "method": {"name": "r²SCAN+rVV10 without spin–orbit coupling or phonons, as the bare bands' conductivity masses, averaged over each edge's carriers at 300 K", "program": "The DFT code and BoltzTraP2 26.3.1", "known_error": "We have no test on magnets or on bands as narrow as its electrons', whose masses depend strongly on the functional, and whose real carriers often hop as small polarons."}, "notes": ["The distance to the next band is the least at one k-point, among the states within 0.1 eV of the edge.", "The masses are averaged over magnetic domains.", "The moments are held in their order, which a real crystal may have lost at 300 K. Another order, even of nearly the same energy, can halve or double a heavy mass.", "Values are capped at 50 mₑ. A heavier mass is only rough, and the interpolation's noise can make it far too light.", "In reality an actinide's 5f bands are much changed by spin–orbit coupling and by correlation, which are left out, so the figures for any edge that is made of them are only a rough guide.", "The remaining notes are on the crystal's structure and ground state.", "Nearly all the compounds of Cm from which the hull is built are copies of like elements' compounds, so a missing competing phase is likelier than usual.", "The gap of a halide in r²SCAN+rVV10 is typically 25 to 35% too narrow, by our tests.", "With spin–orbit coupling a gap in r²SCAN+rVV10 is usually too narrow, so it needn't be nearer the real one than the gap without.", "r²SCAN+rVV10 can choose the wrong magnetic order, or give one to a crystal that really has none."], "caution": "Some of these results are doubtful; see the notes after them.", "structure": {"cell": {"a": 12.055}, "sites": [["Cs", "8c", 0.25, 0.25, 0.25], ["Ag", "4a", 0, 0, 0], ["Cm", "4b", 0.5, 0.5, 0.5], ["I", "24e", 0.2473, 0, 0]], "relaxed_in": "r²SCAN+rVV10", "starting_structure": "a guess, made by putting other elements into another crystal's structure, with its cell estimated from like compounds, by learned potentials and a fit to DFT's volumes"}, "values": {"electron_mass_mₑ": "over 50", "electron_density_of_states_mass_mₑ": 20, "effective_density_of_conduction_states_at_300_K_per_cm3": 2.2e+21, "distance_to_the_next_conduction_band_of_its_spin_eV": 0.05, "hole_mass_mₑ": 0.55, "hole_density_of_states_mass_mₑ": 1.7, "effective_density_of_valence_states_at_300_K_per_cm3": 5.3e+19, "distance_to_the_next_valence_band_of_its_spin_eV": 0.01}, "ground_state": {"method": "r²SCAN+rVV10", "program": "dft", "energy_above_hull_meV_per_atom": 19, "magnetic_order": "antiferromagnetic"}, "notes_on_the_results": {"notes": ["Electrons: 280 mₑ in all directions. Their density-of-states mass, with all bands and valleys, is 19.6 mₑ. At the edge's own wavevector, the next band of its spin lies 0.11 eV higher. Among the states within 0.1 eV of the edge, that vertical distance falls to about 0.05 eV.", "HSE06 puts a band edge in another valley, so the masses may differ from these.", "The magnetic cell is twice as large as the crystal's primitive cell. That folds the bands, so the next band can be the same one, brought from another wavevector.", "The remaining notes are on the crystal's structure and ground state.", "The spins lie 8.5 Å or more apart and hardly couple, so they would be paramagnetic at all but the lowest temperatures.", "The ground state's band edges weren't searched for again with spin–orbit coupling, so its gap with that may be too wide."]}, "run_times": {"this_property": ["r²SCAN+rVV10 single point with band energies, 6 runs (20 atoms, 54 k-points, spin-polarised): from 67 s (bands at 15 k-points) to 11 min (bands at 245 k-points) on 16 vCPUs (Intel Xeon), summing to 42 min.", "BoltzTraP2, band interpolation and Boltzmann transport (20 atoms, 24 bands, 562 irreducible k-points): 10 s on 4 vCPUs (AMD EPYC).", "Together these used 11 vCPU-hours."]}}